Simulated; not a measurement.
{"title": "Ordered monolayers of R–PO(OH)₂ (R = dodecyl) on bare tetragonal W₂N(001), of the β-Mo₂N type", "method": "Plane-wave PAW DFT in VASP 6.6.1, at 0 K with no vibrations. rev-vdW-DF2 relaxed the structures, and r²SCAN+rVV10, optB88-vdW and BEEF-vdW are single points on those. The three vdW-DFs use VASP's recommended PAW datasets at 500 eV, and r²SCAN+rVV10 harder ones at 600 eV. The single points have real-space projectors, a dipole correction and on a metal a finer mesh of k-points than the relaxations. Smearing is Gaussian, of 0.15 eV on a metal and otherwise 0.03, and energies are extrapolated to none. At each density, rigid molecules with extended chains were packed from random starts, the learned potential PET-MAD-S with D3 relaxed and varied the best of those, and DFT relaxed the lowest few. The free molecule is the lowest of up to four conformers, with its chain extended. A second search on the potential began from the lowest arrangements of the heads and their protons that it had found with ethyl tails.", "known_errors": "This kind of calculation missed our marks against measured monolayers, each of which was compared at its measured density, or else at the one with the lowest energy per molecule. For 33 layers the change of work function was off by 0.5 to 0.6 eV (69 to 87%, by the functional), mostly too negative, which is about as poor as guessing one value. Only 8 of those were measured from a clean face, and there rev-vdW-DF2 was off by 0.4 eV (56%). The tilts of 22 were off by 23° (109%), mostly too large. The thicknesses of 13 were off by 18%, and the densities of 18 by 19%, both mostly too small. The energies are unchecked. A second, harder search of 55 random layers found a packing over 0.1 eV lower for 3 of them, by up to 0.3 eV (16%). It moved their changes of work function, which depend strongly on the packing, by about 0.14 eV (12%) on average, and by up to 1.6 eV. Finer k-points moved 16 layers' energies by at most 0.02 eV (0.3% on average). The layer is a perfect crystal with at most three molecules in its cell, on a flat face. So small a cell can space the heads unevenly, which overstates a layer's crowding. A real layer has disordered chains, domains and pinholes, and may rebuild the face, as thiolates do on Cu, Ag and Au by binding adatoms. The search started from the stated form of the head, with acidic protons free to move, so another form may be lower. No barrier to forming the layer, or to its falling apart, was calculated. The energies leave out the entropy that a gas loses on binding, and any solvent, so they don't by themselves say which density forms. ", "face": {"name": "bare tetragonal W₂N(001), of the β-Mo₂N type", "made": "The slab was cut from the bulk crystal, with 4 atomic layers. The lowest 2 are held at the bulk's places. The best arrangements from annealing with the learned potential PET-MAD-S were at most 0.01 eV lower in DFT. It keeps the lattice constants of r²SCAN+rVV10, and was relaxed again in each layer's own cell.", "caveat": "This ordered crystal is a model of the cubic phase, whose N atoms are disordered.", "known_error": "The values are for the face as it was prepared, unless a doubt says otherwise. "}, "molecule": {"formula": "C₁₂H₂₇O₃P", "smiles": "OP(=O)(O)CCCCCCCCCCCC", "R": "dodecyl"}, "equation": "R–PO(OH)₂ → RPO₃H* + ½ H₂", "notation": "* marks what is on the face, and a negative energy is downhill from the clean face and the gas. A tilt is from the face's normal, and the thickness runs from the clean face's highest atom to each molecule's highest, both other than H, and is averaged over the cell's molecules. The change of work function is that of the vacuum level over the face, against that under the slab.", "layers": [{"molecules_per_nm²": 3.64, "area_per_molecule_Å²": 27.5, "molecules_in_the_cell": 2, "k_points": "5×7", "energy_of_the_equation_per_molecule_eV": {"rev-vdW-DF2": -4.37, "r²SCAN+rVV10": -4.74, "optB88-vdW": -4.87, "BEEF-vdW": -3.64}, "energy_per_area_in_rev-vdW-DF2_eV_per_nm²": -15.9, "work_function_of_the_clean_slab_eV": {"rev-vdW-DF2": 4.23, "r²SCAN+rVV10": 3.92, "optB88-vdW": 4.24, "BEEF-vdW": 4.18}, "tilt_of_each_tail_degrees": [51, 53], "thickness_Å": 12.7, "gauche_bonds_within_the_cell's_tails": 0, "each_molecule's_bonds_to_the_face_Å": ["O–W 2.15, O–W 2.18", "O–W 2.20, O–W 2.22, O–W 2.24"], "packings_relaxed_with_the_potential": 236, "DFT's_other_packings_above_it_eV_per_molecule": [0.13, 0.13, 0.25]}], "structure_of_one_layer": {"molecules_per_nm²": 3.64, "cell_Å": [[-3.026, 9.077, 0.0], [-6.051, 0.0, 0.0], [0.0, 0.0, 42.0]], "atoms_Å": ["W -6.05 3.03 1.00 held", "N -1.51 1.51 1.14 held", "W 0.00 0.00 1.29 held", "W -4.54 1.51 2.96 held", "N -3.03 0.00 3.10 held", "W -7.56 7.56 3.25 held", "W -0.01 0.02 5.14", "N -4.55 7.57 5.06", "W -3.05 6.03 5.34", "W -7.52 7.58 6.93", "N -6.02 6.05 7.29", "W -4.43 7.48 7.15", "W -3.03 -0.00 1.00 held", "N -7.56 7.56 1.14 held", "W -6.05 6.05 1.29 held", "W -4.54 7.56 2.96 held", "N -3.03 6.05 3.10 held", "W -4.54 4.54 3.25 held", "W -6.04 6.04 5.12", "N -1.50 4.52 5.07", "W -6.06 3.01 5.38", "W -4.60 4.51 6.98", "N -3.04 3.07 7.34", "W -1.58 4.63 7.15", "W -3.03 6.05 1.00 held", "N -4.54 4.54 1.14 held", "W -3.03 3.03 1.29 held", "W -1.51 4.54 2.96 held", "N -6.05 3.03 3.10 held", "W -1.51 1.51 3.25 held", "W -3.02 3.02 5.17", "N -4.54 1.51 5.06", "W -2.97 0.04 5.37", "W -1.52 1.51 7.07", "N 0.01 0.02 7.28", "W -4.49 1.51 7.15", "O -1.68 1.42 9.21", "P -2.96 1.58 10.02", "O -4.26 1.12 9.28", "O -3.14 3.06 10.56", "C -2.89 0.57 11.50", "C -1.66 0.76 12.40", "C -1.57 -0.37 13.42", "C -0.30 -0.39 14.26", "C -0.11 -1.72 15.00", "C 1.17 -1.79 15.84", "C 1.39 -3.16 16.48", "C 2.65 -3.21 17.35", "C 2.89 -4.57 18.00", "C 4.11 -4.61 18.92", "C 4.34 -5.97 19.57", "C 5.57 -6.01 20.48", "H -2.75 3.80 9.99", "H -3.83 0.72 12.06", "H -2.89 -0.47 11.11", "H -1.71 1.74 12.90", "H -0.75 0.78 11.77", "H -1.66 -1.33 12.88", "H -2.45 -0.34 14.09", "H -0.30 0.45 14.98", "H 0.58 -0.22 13.60", "H -0.12 -2.55 14.27", "H -0.99 -1.89 15.66", "H 1.14 -1.01 16.62", "H 2.04 -1.55 15.19", "H 1.45 -3.93 15.69", "H 0.52 -3.42 17.10", "H 2.59 -2.43 18.13", "H 3.53 -2.95 16.72", "H 2.99 -5.35 17.22", "H 1.99 -4.85 18.59", "H 4.01 -3.83 19.70", "H 5.02 -4.33 18.33", "H 3.44 -6.24 20.16", "H 4.44 -6.74 18.78", "H 5.72 -7.01 20.92", "H 5.48 -5.29 21.31", "H 6.48 -5.75 19.92", "O -2.11 5.17 9.24", "P -2.62 6.56 9.69", "O -4.01 7.03 9.26", "O -1.49 7.62 9.17", "C -2.47 6.63 11.48", "C -1.08 6.28 12.03", "C -0.89 4.84 12.51", "C 0.43 4.70 13.28", "C 0.66 3.35 13.96", "C 1.92 3.34 14.82", "C 2.14 2.03 15.58", "C 3.40 2.03 16.45", "C 3.60 0.71 17.21", "C 4.84 0.69 18.10", "C 5.03 -0.64 18.84", "C 6.27 -0.67 19.73", "H -1.56 8.63 9.37", "H -2.76 7.66 11.74", "H -3.25 5.97 11.90", "H -0.89 6.95 12.88", "H -0.30 6.51 11.28", "H -0.92 4.14 11.66", "H -1.73 4.57 13.18", "H 0.48 5.50 14.05", "H 1.27 4.89 12.58", "H 0.72 2.56 13.19", "H -0.22 3.11 14.59", "H 1.87 4.18 15.55", "H 2.80 3.54 14.18", "H 2.20 1.20 14.86", "H 1.26 1.82 16.21", "H 3.34 2.86 17.18", "H 4.28 2.23 15.82", "H 3.65 -0.12 16.48", "H 2.70 0.51 17.83", "H 4.79 1.51 18.83", "H 5.74 0.89 17.48", "H 4.13 -0.84 19.45", "H 5.08 -1.46 18.10", "H 6.37 -1.65 20.24", "H 6.22 0.11 20.51", "H 7.18 -0.50 19.14"]}, "run_times": ["rev-vdW-DF2 relaxation of a molecule in VASP, with the learned potential PET-MAD-S choosing the steps, 4 runs (43 atoms): 391 to 605 s each on 32 vCPUs (AMD EPYC, Intel Xeon).", "single points of a molecule in VASP, in rev-vdW-DF2, optB88-vdW, BEEF-vdW (43 atoms): 412 s on 32 vCPUs (AMD EPYC).", "single points of a molecule in VASP, in r²SCAN+rVV10 (43 atoms): 683 s on 32 vCPUs (AMD EPYC).", "rev-vdW-DF2 relaxation of a molecule in VASP, with the learned potential PET-MAD-S choosing the steps (2 atoms): 160 s on 8 vCPUs (AMD EPYC).", "single points of a molecule in VASP, in rev-vdW-DF2, optB88-vdW, BEEF-vdW (2 atoms): 206 s on 8 vCPUs (AMD EPYC).", "single points of a molecule in VASP, in r²SCAN+rVV10 (2 atoms): 183 s on 8 vCPUs (AMD EPYC).", "search over packings with the learned potential PET-MAD-S and D3, 6 runs (60 to 120 atoms): 535 to 1,560 s each on 32 vCPUs (AMD EPYC, Intel Xeon).", "rev-vdW-DF2 relaxation in VASP, with the learned potential PET-MAD-S choosing the steps, 4 runs (120 atoms): 5,625 to 10,210 s each on 32 vCPUs (AMD EPYC, Intel Xeon).", "rev-vdW-DF2 relaxation in VASP, with the learned potential PET-MAD-S choosing the steps, 2 runs (36 atoms): 3,019 to 3,514 s each on 16 vCPUs (AMD EPYC).", "single points in VASP, in rev-vdW-DF2, optB88-vdW, BEEF-vdW (120 atoms): 5,993 s on 32 vCPUs (AMD EPYC).", "single points in VASP, in r²SCAN+rVV10, 2 runs (36 to 120 atoms): 5,254 to 5,518 s each on 32 vCPUs (AMD EPYC).", "single points in VASP, in rev-vdW-DF2, with spin (120 atoms): 2,276 s on 32 vCPUs (AMD EPYC).", "single points in VASP, in rev-vdW-DF2, optB88-vdW, BEEF-vdW (36 atoms): 4,034 s on 16 vCPUs (Intel Xeon)."]}